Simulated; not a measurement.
{"formula": "ScNb3Se6", "space_group": "P6_3/mcm", "property": "Bader charges", "method": {"name": "r²SCAN, with Bader's analysis of the density", "program": "our DFT code", "known_error": "In our tests on over 100 crystals, our DFT code's and VASP's mean charges of an element differed by 0.01 e in the median, and by about 0.3 e at most, in perchlorates, where our DFT code's match a calculation with all the electrons."}, "notes": ["A Bader charge is not an oxidation state: in a salt it's usually smaller, and in an alloy it also counts how the atoms share the space.", "Our own script averages the atoms' charges, and gives any maximum of the density on a bond between two like atoms of a non-metal or metalloid to those atoms."], "caution": "The crystal's structure or ground state is in some doubt; see the notes after the results.", "structure": {"cell": {"a": 6.058, "c": 13.513}, "sites": [["Sc", "2b", 0, 0, 0], ["Nb", "2a", 0, 0, 0.25], ["Nb", "4c", "1/3", "2/3", 0.25], ["Se", "12k", 0.338, 0, 0.1267]], "relaxed_in": "r²SCAN", "starting_structure": "a guess, made by putting other elements into another crystal's structure, and relaxing or resizing it with learned potentials"}, "values": {"mean_charges_e": {"Sc": 1.75, "Nb": 1.35, "Se": -0.97}, "mean_basin_volumes_Å3": {"Sc": 10.8, "Nb": 14.7, "Se": 26.6}}, "ground_state": {"method": "r²SCAN", "program": "our DFT code", "energy_above_hull_meV_per_atom": 0, "magnetic_order": "none"}, "notes_on_the_results": {"notes": ["The remaining notes are on the crystal's structure and ground state.", "In r²SCAN, a gap as narrow as this crystal's is often half the real one, or less."]}, "run_times": {"this_property": ["Our DFT code, r²SCAN single point with Bader charges (20 atoms, 108 k-points): 56 s on 4 vCPUs (Intel Xeon)."]}}